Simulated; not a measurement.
{"series": "Thermal ALD on NiSi₂(111) from Ni(CH2CHCH2)2", "what_changes": "the co-reactant", "about": "These values are gathered from the members' own records, and the series may have further members that aren't given here. A pair of members is compared in the methods that have both. The methods disagree on it if two put it in opposite orders, each by more than any stated margin, and it's otherwise too close to tell if one is within that margin. Signs are counted likewise. A percentage is null where the mean size is within the margin. Agreement between methods doesn't show that they're right.", "quantities": [{"quantity": "the lowest temperature at which the film grows, limited or not, in K", "methods_and_checks": ["Our own mean-field simulations of thermal ALD on one face of the film, every 25 °C from 50 to 650 °C, with rate constants from plane-wave DFT: rev-vdW-DF2's structures and vibrations, and each functional's single points. Doses are 10 Pa of the precursor for 2 s and 100 Pa of each co-reactant for 10 s. optB88-vdW is close kin to rev-vdW-DF2, and RPBE has no dispersion, which can give a molecule a false barrier to landing. The model has only the film's own surface and buries free carbon only where a quantity says so, so it can miss the decomposition that ends a real window. It assumes that by-products never return, so that an uphill cycle can run, that a dose of Si or B limits itself, and that just one layer of a compound film can react in a cycle, and mixes freely. It also assumes that H and a co-reactant's own species don't crowd the precursor's, though in DFT's layers they do. Many windows rest on that, so a note gives rev-vdW-DF2's value with shared crowding where it differs. Each cycle has its own list of steps, whose choice can change a carbon-bearing precursor's growth hundreds of times, and decide whether there is any. A full layer can jam, since a step's products need their whole size in it, which can give a false lack of growth. Growth can be very sensitive to those sizes: making one residue 7% smaller cut one cycle's a hundredfold, and giving fragments that differ only in H their own sizes, in place of one, moved some onsets by over 200 K, in several functionals alike. Growth counts as the film's where it's near its composition, the precursor doesn't go on depositing with its residues, and no one foreign solid stays favoured, with over one atom a nm² of its foreign elements on the face, through all the doses (in unlimited growth, the precursor's) of the last cycle, or of most of the last ones where they swing. One usually is after some dose, so a real film may be impure. Growth doesn't count as self-limited where a longer dose of the precursor, or of a co-reactant with Al or Zn, was found to raise the deposit steeply, to several layers. All four functionals put every checked deposition from a halide, a carbonyl or RuO4 too far uphill, by about half of its enthalpy's mean size, so a lack of growth, or etching, may be false even where they agree. This model missed our pass mark against published processes (70% of each outcome right, and temperatures within 50 K, better than guessing their median and 75% in order). So did an earlier version, whose cases guided its changes. It ran at its own doses, on flat faces, and is fitted to no case, but wasn't built blind to any. Growth counted, self-limited or not, at any temperature that the paper tried, unless one foreign solid stayed favoured. The figures are rev-vdW-DF2's. Its new cases are too few for a pass. Of 6 processes that grew the metal, it grew it in 3, but all of those are just old cases with one more dose. In 6 that grew an oxide or a nitride, it grew no metal, but nothing else either. For 7 precursors, its temperatures of decomposition were a mean 219 K from the published ones (42% of the absolute temperature; +162 K with its sign), or 120 K (23%; +40 K) if their carbon can become graphite, against 85 K for guessing their median. Many of the published ones are only upper bounds, and one is disputed. On the old cases, which are no test of the changes, it grew the metal in 19 of the 24 that did (RPBE in 4, and rev-vdW-DF2 in 2 if every adsorbate crowds every other), and wrongly in 3 of the 11 that didn't. It was off by 78 K (16%; +58 K) in 18 lowest reported temperatures of growth, against 47 K for guessing, and by 267 K (50%; +255 K) in 8 of decomposition, or 126 K (24%; +37 K) with graphite, against 86 K. Temperatures outside 50 to 650 °C count as those ends, and without graphite 9 of the 15 precursors didn't decompose below 650 °C. Most of the processes that grew the metal burn the ligands of Ru, Rh or Ir, and none confirms the model's growth from a chloride, or of a silicide or an aluminide. The model also missed our pass mark on published processes for Co, Cu, Ni, Pt, W and four nitrides, with no silicide or aluminide among them. They were listed beforehand, but the model was then changed after runs on closely related cycles, and a few weren't calculated. In rev-vdW-DF2 it grew the metal in 13 of 15 that did (7 if every adsorbate crowds every other, and 4 in RPBE), though two of those were only a Cu precursor's own decomposition. The count stayed at 13 until more of nitrogen's steps were added, which made it 14, but that came after these results had been seen, so the gain is no test. It grew the metal in just 2 of 12 more that had been set aside as poorer tests. It grew a conducting nitride in 2 of 10 that did, and only from 450 °C. Of 28 that gave an oxide, another nitride or nothing, it wrongly grew the conductor in 11 (4 with that crowding), and nothing in 14. With O₂ or O₃ as the only co-reactant, all 12 processes of Co, Cu, Ni and W really gave oxides, but it gave the metal in 7. It was off by a mean 122 K (23% of the absolute temperature; +89 K with its sign) in 11 lowest reported temperatures of growth, most of all on the nitrides, against 79 K for guessing their median. In 11 temperatures of decomposition, many only bounds and none on Cu or Ni, it was off by 264 K (51%; +264 K), or 135 K (26%; +84 K) with graphite, against 66 K. Those figures count as 650 °C the 2 that didn't grow below that, and the 7 that didn't decompose (1 with graphite)."], "members": [{"member": "Si2Cl6 and then H2", "note": "None up to 923 K in rev-vdW-DF2, r²SCAN+rVV10, optB88-vdW and RPBE. Any metal from the precursor by itself grows at this compound face's rates, though it would soon cover the face, so such growth may be false. The precursor's carbon has no sink in the model's main runs, so any that stays shuts the face, and limits the growth by assumption. A lack of deposition by the precursor alone, or a window's upper end, is therefore no sign that it's stable. In the other limit, if its carbon can also become graphite with no barrier, which may be too easy, the precursor alone first goes on depositing at 250 °C in rev-vdW-DF2. Only bare C atoms and chains become graphite, so any other fragments can jam the face, and delay that by over 100 K. Growth counts as self-limited at 300 °C in optB88-vdW, though it's unlimited at a lower temperature. Only thresholds tell the two apart, so it may still rise in step with the dose. At 225 °C in RPBE, where no growth is given, Ni starts to deposit within 200 more cycles, though perhaps not as the pure film. A functional was run so long at one temperature at most, so growth may start late at others too. Near or below the simulated amounts of Ni* and CH2CHCH2*, DFT's layers rebuild the face or react, so their saturation is unsure, and a real face may go on reacting."}, {"member": "Si2H6", "note": "None up to 923 K in optB88-vdW and RPBE. With shared crowding, 448 K. The cycles already deposit from 448 K in optB88-vdW (solid SiC), and only the favouring of that solid keeps this from counting. How much of it would form wasn't calculated. At 175 °C, in most or all of the last cycles, rev-vdW-DF2 favours solid C after Ni(CH2CHCH2)2, by 0.82 eV an atom. The model keeps such atoms on top, for another dose to remove, so a real film may be less pure, or that solid. Any metal from the precursor by itself grows at this compound face's rates, though it would soon cover the face, so such growth may be false. The precursor's carbon has no sink in the model's main runs, so any that stays shuts the face, and limits the growth by assumption. A lack of deposition by the precursor alone, or a window's upper end, is therefore no sign that it's stable. In the other limit, if its carbon can also become graphite with no barrier, which may be too easy, the precursor alone first goes on depositing at 250 °C in rev-vdW-DF2. Only bare C atoms and chains become graphite, so any other fragments can jam the face, and delay that by over 100 K. At 225 °C in RPBE, where no growth is given, Ni starts to deposit within 200 more cycles, though perhaps not as the pure film. A functional was run so long at one temperature at most, so growth may start late at others too. At 175 °C in rev-vdW-DF2; 275 °C in r²SCAN+rVV10 the cycles don't settle, but swing, and their mean is given. Such swings need the model's uniform layer, and may not be real. In rev-vdW-DF2 at 100 to 350 °C a dose converts or removes nearly all of the main solid in the one layer within reach, so with a deeper reach it might go on. Near or below the simulated amounts of Ni* and CH2CHCH2*, DFT's layers rebuild the face or react, so their saturation is unsure, and a real face may go on reacting.", "rev-vdW-DF2": 423.0, "r²SCAN+rVV10": 498.0}, {"member": "Si3H8", "note": "None up to 923 K in RPBE. With shared crowding, 448 K. Any metal from the precursor by itself grows at this compound face's rates, though it would soon cover the face, so such growth may be false. The precursor's carbon has no sink in the model's main runs, so any that stays shuts the face, and limits the growth by assumption. A lack of deposition by the precursor alone, or a window's upper end, is therefore no sign that it's stable. In the other limit, if its carbon can also become graphite with no barrier, which may be too easy, the precursor alone first goes on depositing at 250 °C in rev-vdW-DF2. Only bare C atoms and chains become graphite, so any other fragments can jam the face, and delay that by over 100 K. At 225 °C in RPBE, where no growth is given, Ni starts to deposit within 200 more cycles, though perhaps not as the pure film. A functional was run so long at one temperature at most, so growth may start late at others too. At 225 °C in r²SCAN+rVV10 the cycles don't settle, but swing, and their mean is given. Such swings need the model's uniform layer, and may not be real. In rev-vdW-DF2 at 100 to 350 °C a dose converts or removes nearly all of the main solid in the one layer within reach, so with a deeper reach it might go on. Near or below the simulated amounts of Ni* and CH2CHCH2*, DFT's layers rebuild the face or react, so their saturation is unsure, and a real face may go on reacting.", "rev-vdW-DF2": 398.0, "r²SCAN+rVV10": 473.0, "optB88-vdW": 423.0}, {"member": "SiCl4 and then H2", "note": "None up to 923 K in rev-vdW-DF2, r²SCAN+rVV10, optB88-vdW and RPBE. Any metal from the precursor by itself grows at this compound face's rates, though it would soon cover the face, so such growth may be false. The precursor's carbon has no sink in the model's main runs, so any that stays shuts the face, and limits the growth by assumption. A lack of deposition by the precursor alone, or a window's upper end, is therefore no sign that it's stable. In the other limit, if its carbon can also become graphite with no barrier, which may be too easy, the precursor alone first goes on depositing at 250 °C in rev-vdW-DF2. Only bare C atoms and chains become graphite, so any other fragments can jam the face, and delay that by over 100 K. Growth counts as self-limited at 300 °C in optB88-vdW, though it's unlimited at a lower temperature. Only thresholds tell the two apart, so it may still rise in step with the dose. At 225 °C in RPBE, where no growth is given, Ni starts to deposit within 200 more cycles, though perhaps not as the pure film. A functional was run so long at one temperature at most, so growth may start late at others too. Near or below the simulated amounts of Ni* and CH2CHCH2*, DFT's layers rebuild the face or react, so their saturation is unsure, and a real face may go on reacting."}, {"member": "SiH2Cl2", "note": "None up to 923 K in rev-vdW-DF2, r²SCAN+rVV10, optB88-vdW and RPBE. Any metal from the precursor by itself grows at this compound face's rates, though it would soon cover the face, so such growth may be false. The precursor's carbon has no sink in the model's main runs, so any that stays shuts the face, and limits the growth by assumption. A lack of deposition by the precursor alone, or a window's upper end, is therefore no sign that it's stable. In the other limit, if its carbon can also become graphite with no barrier, which may be too easy, the precursor alone first goes on depositing at 250 °C in rev-vdW-DF2. Only bare C atoms and chains become graphite, so any other fragments can jam the face, and delay that by over 100 K. Growth counts as self-limited at 300 °C in optB88-vdW, though it's unlimited at a lower temperature. Only thresholds tell the two apart, so it may still rise in step with the dose. At 225 °C in RPBE, where no growth is given, Ni starts to deposit within 200 more cycles, though perhaps not as the pure film. A functional was run so long at one temperature at most, so growth may start late at others too. Near or below the simulated amounts of Ni*, CH2CHCH2* and Cl*, DFT's layers rebuild the face or react, so their saturation is unsure, and a real face may go on reacting."}, {"member": "SiH2I2", "note": "None up to 923 K in rev-vdW-DF2, r²SCAN+rVV10, optB88-vdW and RPBE. Any metal from the precursor by itself grows at this compound face's rates, though it would soon cover the face, so such growth may be false. The precursor's carbon has no sink in the model's main runs, so any that stays shuts the face, and limits the growth by assumption. A lack of deposition by the precursor alone, or a window's upper end, is therefore no sign that it's stable. In the other limit, if its carbon can also become graphite with no barrier, which may be too easy, the precursor alone first goes on depositing at 250 °C in rev-vdW-DF2. Only bare C atoms and chains become graphite, so any other fragments can jam the face, and delay that by over 100 K. Growth counts as self-limited at 300 °C in optB88-vdW, though it's unlimited at a lower temperature. Only thresholds tell the two apart, so it may still rise in step with the dose. At 225 °C in RPBE, where no growth is given, Ni starts to deposit within 200 more cycles, though perhaps not as the pure film. A functional was run so long at one temperature at most, so growth may start late at others too. Near or below the simulated amounts of Ni* and CH2CHCH2*, DFT's layers rebuild the face or react, so their saturation is unsure, and a real face may go on reacting."}, {"member": "SiH3CH3", "note": "None up to 923 K in rev-vdW-DF2, r²SCAN+rVV10, optB88-vdW and RPBE. Any metal from the precursor by itself grows at this compound face's rates, though it would soon cover the face, so such growth may be false. The precursor's carbon has no sink in the model's main runs, so any that stays shuts the face, and limits the growth by assumption. A lack of deposition by the precursor alone, or a window's upper end, is therefore no sign that it's stable. In the other limit, if its carbon can also become graphite with no barrier, which may be too easy, the precursor alone first goes on depositing at 250 °C in rev-vdW-DF2. Only bare C atoms and chains become graphite, so any other fragments can jam the face, and delay that by over 100 K. At 225 °C in RPBE, where no growth is given, Ni starts to deposit within 200 more cycles, though perhaps not as the pure film. A functional was run so long at one temperature at most, so growth may start late at others too. Near or below the simulated amounts of Ni*, CH2CHCH2* and CH3*, DFT's layers rebuild the face or react, so their saturation is unsure, and a real face may go on reacting."}, {"member": "SiH3Cl", "note": "None up to 923 K in rev-vdW-DF2, r²SCAN+rVV10, optB88-vdW and RPBE. Any metal from the precursor by itself grows at this compound face's rates, though it would soon cover the face, so such growth may be false. The precursor's carbon has no sink in the model's main runs, so any that stays shuts the face, and limits the growth by assumption. A lack of deposition by the precursor alone, or a window's upper end, is therefore no sign that it's stable. In the other limit, if its carbon can also become graphite with no barrier, which may be too easy, the precursor alone first goes on depositing at 250 °C in rev-vdW-DF2. Only bare C atoms and chains become graphite, so any other fragments can jam the face, and delay that by over 100 K. At 225 °C in RPBE, where no growth is given, Ni starts to deposit within 200 more cycles, though perhaps not as the pure film. A functional was run so long at one temperature at most, so growth may start late at others too. Near or below the simulated amounts of Ni*, CH2CHCH2* and Cl*, DFT's layers rebuild the face or react, so their saturation is unsure, and a real face may go on reacting."}, {"member": "SiH3N(CH3)2", "note": "None up to 923 K in RPBE. With shared crowding, 423 K. Any metal from the precursor by itself grows at this compound face's rates, though it would soon cover the face, so such growth may be false. The precursor's carbon has no sink in the model's main runs, so any that stays shuts the face, and limits the growth by assumption. A lack of deposition by the precursor alone, or a window's upper end, is therefore no sign that it's stable. In the other limit, if its carbon can also become graphite with no barrier, which may be too easy, the precursor alone first goes on depositing at 250 °C in rev-vdW-DF2. Only bare C atoms and chains become graphite, so any other fragments can jam the face, and delay that by over 100 K. At 225 °C in RPBE, where no growth is given, Ni starts to deposit within 200 more cycles, though perhaps not as the pure film. A functional was run so long at one temperature at most, so growth may start late at others too. At 200 °C in r²SCAN+rVV10 the cycles don't settle, but swing, and their mean is given. Such swings need the model's uniform layer, and may not be real. In rev-vdW-DF2 at 100 and 150 to 350 °C a dose converts or removes nearly all of the main solid in the one layer within reach, so with a deeper reach it might go on. Near or below the simulated amounts of Ni*, DFT's layers rebuild the face or react, so their saturation is unsure, and a real face may go on reacting.", "rev-vdW-DF2": 398.0, "r²SCAN+rVV10": 448.0, "optB88-vdW": 423.0}, {"member": "SiH4", "note": "None up to 923 K in rev-vdW-DF2, r²SCAN+rVV10, optB88-vdW and RPBE. Any metal from the precursor by itself grows at this compound face's rates, though it would soon cover the face, so such growth may be false. The precursor's carbon has no sink in the model's main runs, so any that stays shuts the face, and limits the growth by assumption. A lack of deposition by the precursor alone, or a window's upper end, is therefore no sign that it's stable. In the other limit, if its carbon can also become graphite with no barrier, which may be too easy, the precursor alone first goes on depositing at 250 °C in rev-vdW-DF2. Only bare C atoms and chains become graphite, so any other fragments can jam the face, and delay that by over 100 K. At 225 °C in RPBE, where no growth is given, Ni starts to deposit within 200 more cycles, though perhaps not as the pure film. A functional was run so long at one temperature at most, so growth may start late at others too. Near or below the simulated amounts of Ni* and CH2CHCH2*, DFT's layers rebuild the face or react, so their saturation is unsure, and a real face may go on reacting."}, {"member": "SiH4 and then H2", "note": "None up to 923 K in rev-vdW-DF2, r²SCAN+rVV10, optB88-vdW and RPBE. Any metal from the precursor by itself grows at this compound face's rates, though it would soon cover the face, so such growth may be false. The precursor's carbon has no sink in the model's main runs, so any that stays shuts the face, and limits the growth by assumption. A lack of deposition by the precursor alone, or a window's upper end, is therefore no sign that it's stable. In the other limit, if its carbon can also become graphite with no barrier, which may be too easy, the precursor alone first goes on depositing at 250 °C in rev-vdW-DF2. Only bare C atoms and chains become graphite, so any other fragments can jam the face, and delay that by over 100 K. At 225 °C in RPBE, where no growth is given, Ni starts to deposit within 200 more cycles, though perhaps not as the pure film. A functional was run so long at one temperature at most, so growth may start late at others too. Near or below the simulated amounts of Ni* and CH2CHCH2*, DFT's layers rebuild the face or react, so their saturation is unsure, and a real face may go on reacting."}, {"member": "SiHCl3 and then H2", "note": "None up to 923 K in rev-vdW-DF2, r²SCAN+rVV10, optB88-vdW and RPBE. Any metal from the precursor by itself grows at this compound face's rates, though it would soon cover the face, so such growth may be false. The precursor's carbon has no sink in the model's main runs, so any that stays shuts the face, and limits the growth by assumption. A lack of deposition by the precursor alone, or a window's upper end, is therefore no sign that it's stable. In the other limit, if its carbon can also become graphite with no barrier, which may be too easy, the precursor alone first goes on depositing at 250 °C in rev-vdW-DF2. Only bare C atoms and chains become graphite, so any other fragments can jam the face, and delay that by over 100 K. At 225 °C in RPBE, where no growth is given, Ni starts to deposit within 200 more cycles, though perhaps not as the pure film. A functional was run so long at one temperature at most, so growth may start late at others too. Near or below the simulated amounts of Ni*, CH2CHCH2* and Cl*, DFT's layers rebuild the face or react, so their saturation is unsure, and a real face may go on reacting."}], "agreement": {"margin": 25.0, "all methods": {"on_each_member's_sign": {"agree": 3, "disagree": 0}, "on_each_pair's_order": {"agree": 0, "disagree": 0, "too_close_to_tell": 3}}, "r²SCAN+rVV10 against rev-vdW-DF2": {"on_each_member's_sign": {"agree": 3, "disagree": 0}, "on_each_pair's_order": {"agree": 0, "disagree": 0, "too_close_to_tell": 3}, "mean_difference": 66.7, "mean_absolute_difference_as_percent_of_the_mean_size": 16.4, "mean_absolute_difference_in_changes_between_members_as_percent_of_their_mean_size": null}, "optB88-vdW against rev-vdW-DF2": {"on_each_member's_sign": {"agree": 2, "disagree": 0}, "on_each_pair's_order": {"agree": 0, "disagree": 0, "too_close_to_tell": 1}, "mean_difference": 25.0, "mean_absolute_difference_as_percent_of_the_mean_size": 6.3, "mean_absolute_difference_in_changes_between_members_as_percent_of_their_mean_size": null}}}, {"quantity": "the width of the film's window of self-limited growth up to 400 °C, in K (25 for each temperature in it)", "methods_and_checks": ["Our own mean-field simulations of thermal ALD on one face of the film, every 25 °C from 50 to 650 °C, with rate constants from plane-wave DFT: rev-vdW-DF2's structures and vibrations, and each functional's single points. Doses are 10 Pa of the precursor for 2 s and 100 Pa of each co-reactant for 10 s. optB88-vdW is close kin to rev-vdW-DF2, and RPBE has no dispersion, which can give a molecule a false barrier to landing. The model has only the film's own surface and buries free carbon only where a quantity says so, so it can miss the decomposition that ends a real window. It assumes that by-products never return, so that an uphill cycle can run, that a dose of Si or B limits itself, and that just one layer of a compound film can react in a cycle, and mixes freely. It also assumes that H and a co-reactant's own species don't crowd the precursor's, though in DFT's layers they do. Many windows rest on that, so a note gives rev-vdW-DF2's value with shared crowding where it differs. Each cycle has its own list of steps, whose choice can change a carbon-bearing precursor's growth hundreds of times, and decide whether there is any. A full layer can jam, since a step's products need their whole size in it, which can give a false lack of growth. Growth can be very sensitive to those sizes: making one residue 7% smaller cut one cycle's a hundredfold, and giving fragments that differ only in H their own sizes, in place of one, moved some onsets by over 200 K, in several functionals alike. Growth counts as the film's where it's near its composition, the precursor doesn't go on depositing with its residues, and no one foreign solid stays favoured, with over one atom a nm² of its foreign elements on the face, through all the doses (in unlimited growth, the precursor's) of the last cycle, or of most of the last ones where they swing. One usually is after some dose, so a real film may be impure. Growth doesn't count as self-limited where a longer dose of the precursor, or of a co-reactant with Al or Zn, was found to raise the deposit steeply, to several layers. All four functionals put every checked deposition from a halide, a carbonyl or RuO4 too far uphill, by about half of its enthalpy's mean size, so a lack of growth, or etching, may be false even where they agree. This model missed our pass mark against published processes (70% of each outcome right, and temperatures within 50 K, better than guessing their median and 75% in order). So did an earlier version, whose cases guided its changes. It ran at its own doses, on flat faces, and is fitted to no case, but wasn't built blind to any. Growth counted, self-limited or not, at any temperature that the paper tried, unless one foreign solid stayed favoured. The figures are rev-vdW-DF2's. Its new cases are too few for a pass. Of 6 processes that grew the metal, it grew it in 3, but all of those are just old cases with one more dose. In 6 that grew an oxide or a nitride, it grew no metal, but nothing else either. For 7 precursors, its temperatures of decomposition were a mean 219 K from the published ones (42% of the absolute temperature; +162 K with its sign), or 120 K (23%; +40 K) if their carbon can become graphite, against 85 K for guessing their median. Many of the published ones are only upper bounds, and one is disputed. On the old cases, which are no test of the changes, it grew the metal in 19 of the 24 that did (RPBE in 4, and rev-vdW-DF2 in 2 if every adsorbate crowds every other), and wrongly in 3 of the 11 that didn't. It was off by 78 K (16%; +58 K) in 18 lowest reported temperatures of growth, against 47 K for guessing, and by 267 K (50%; +255 K) in 8 of decomposition, or 126 K (24%; +37 K) with graphite, against 86 K. Temperatures outside 50 to 650 °C count as those ends, and without graphite 9 of the 15 precursors didn't decompose below 650 °C. Most of the processes that grew the metal burn the ligands of Ru, Rh or Ir, and none confirms the model's growth from a chloride, or of a silicide or an aluminide. The model also missed our pass mark on published processes for Co, Cu, Ni, Pt, W and four nitrides, with no silicide or aluminide among them. They were listed beforehand, but the model was then changed after runs on closely related cycles, and a few weren't calculated. In rev-vdW-DF2 it grew the metal in 13 of 15 that did (7 if every adsorbate crowds every other, and 4 in RPBE), though two of those were only a Cu precursor's own decomposition. The count stayed at 13 until more of nitrogen's steps were added, which made it 14, but that came after these results had been seen, so the gain is no test. It grew the metal in just 2 of 12 more that had been set aside as poorer tests. It grew a conducting nitride in 2 of 10 that did, and only from 450 °C. Of 28 that gave an oxide, another nitride or nothing, it wrongly grew the conductor in 11 (4 with that crowding), and nothing in 14. With O₂ or O₃ as the only co-reactant, all 12 processes of Co, Cu, Ni and W really gave oxides, but it gave the metal in 7. It was off by a mean 122 K (23% of the absolute temperature; +89 K with its sign) in 11 lowest reported temperatures of growth, most of all on the nitrides, against 79 K for guessing their median. In 11 temperatures of decomposition, many only bounds and none on Cu or Ni, it was off by 264 K (51%; +264 K), or 135 K (26%; +84 K) with graphite, against 66 K. Those figures count as 650 °C the 2 that didn't grow below that, and the 7 that didn't decompose (1 with graphite)."], "members": [{"member": "Si2Cl6 and then H2", "note": "Any metal from the precursor by itself grows at this compound face's rates, though it would soon cover the face, so such growth may be false. The precursor's carbon has no sink in the model's main runs, so any that stays shuts the face, and limits the growth by assumption. A lack of deposition by the precursor alone, or a window's upper end, is therefore no sign that it's stable. In the other limit, if its carbon can also become graphite with no barrier, which may be too easy, the precursor alone first goes on depositing at 250 °C in rev-vdW-DF2. Only bare C atoms and chains become graphite, so any other fragments can jam the face, and delay that by over 100 K. Growth counts as self-limited at 300 °C in optB88-vdW, though it's unlimited at a lower temperature. Only thresholds tell the two apart, so it may still rise in step with the dose. At 225 °C in RPBE, where no growth is given, Ni starts to deposit within 200 more cycles, though perhaps not as the pure film. A functional was run so long at one temperature at most, so growth may start late at others too. Near or below the simulated amounts of Ni* and CH2CHCH2*, DFT's layers rebuild the face or react, so their saturation is unsure, and a real face may go on reacting.", "rev-vdW-DF2": 0.0, "r²SCAN+rVV10": 0.0, "optB88-vdW": 0.0, "RPBE": 0.0}, {"member": "Si2H6", "note": "With shared crowding, 100 K. At 175 °C, in most or all of the last cycles, rev-vdW-DF2 favours solid C after Ni(CH2CHCH2)2, by 0.82 eV an atom. The model keeps such atoms on top, for another dose to remove, so a real film may be less pure, or that solid. Any metal from the precursor by itself grows at this compound face's rates, though it would soon cover the face, so such growth may be false. The precursor's carbon has no sink in the model's main runs, so any that stays shuts the face, and limits the growth by assumption. A lack of deposition by the precursor alone, or a window's upper end, is therefore no sign that it's stable. In the other limit, if its carbon can also become graphite with no barrier, which may be too easy, the precursor alone first goes on depositing at 250 °C in rev-vdW-DF2. Only bare C atoms and chains become graphite, so any other fragments can jam the face, and delay that by over 100 K. At 225 °C in RPBE, where no growth is given, Ni starts to deposit within 200 more cycles, though perhaps not as the pure film. A functional was run so long at one temperature at most, so growth may start late at others too. At 175 °C in rev-vdW-DF2; 275 °C in r²SCAN+rVV10 the cycles don't settle, but swing, and their mean is given. Such swings need the model's uniform layer, and may not be real. In rev-vdW-DF2 at 100 to 350 °C a dose converts or removes nearly all of the main solid in the one layer within reach, so with a deeper reach it might go on. Near or below the simulated amounts of Ni* and CH2CHCH2*, DFT's layers rebuild the face or react, so their saturation is unsure, and a real face may go on reacting.", "rev-vdW-DF2": 50.0, "r²SCAN+rVV10": 50.0, "optB88-vdW": 0.0, "RPBE": 0.0}, {"member": "Si3H8", "note": "Any metal from the precursor by itself grows at this compound face's rates, though it would soon cover the face, so such growth may be false. The precursor's carbon has no sink in the model's main runs, so any that stays shuts the face, and limits the growth by assumption. A lack of deposition by the precursor alone, or a window's upper end, is therefore no sign that it's stable. In the other limit, if its carbon can also become graphite with no barrier, which may be too easy, the precursor alone first goes on depositing at 250 °C in rev-vdW-DF2. Only bare C atoms and chains become graphite, so any other fragments can jam the face, and delay that by over 100 K. At 225 °C in RPBE, where no growth is given, Ni starts to deposit within 200 more cycles, though perhaps not as the pure film. A functional was run so long at one temperature at most, so growth may start late at others too. At 225 °C in r²SCAN+rVV10 the cycles don't settle, but swing, and their mean is given. Such swings need the model's uniform layer, and may not be real. In rev-vdW-DF2 at 100 to 350 °C a dose converts or removes nearly all of the main solid in the one layer within reach, so with a deeper reach it might go on. Near or below the simulated amounts of Ni* and CH2CHCH2*, DFT's layers rebuild the face or react, so their saturation is unsure, and a real face may go on reacting.", "rev-vdW-DF2": 50.0, "r²SCAN+rVV10": 50.0, "optB88-vdW": 25.0, "RPBE": 0.0}, {"member": "SiCl4 and then H2", "note": "Any metal from the precursor by itself grows at this compound face's rates, though it would soon cover the face, so such growth may be false. The precursor's carbon has no sink in the model's main runs, so any that stays shuts the face, and limits the growth by assumption. A lack of deposition by the precursor alone, or a window's upper end, is therefore no sign that it's stable. In the other limit, if its carbon can also become graphite with no barrier, which may be too easy, the precursor alone first goes on depositing at 250 °C in rev-vdW-DF2. Only bare C atoms and chains become graphite, so any other fragments can jam the face, and delay that by over 100 K. Growth counts as self-limited at 300 °C in optB88-vdW, though it's unlimited at a lower temperature. Only thresholds tell the two apart, so it may still rise in step with the dose. At 225 °C in RPBE, where no growth is given, Ni starts to deposit within 200 more cycles, though perhaps not as the pure film. A functional was run so long at one temperature at most, so growth may start late at others too. Near or below the simulated amounts of Ni* and CH2CHCH2*, DFT's layers rebuild the face or react, so their saturation is unsure, and a real face may go on reacting.", "rev-vdW-DF2": 0.0, "r²SCAN+rVV10": 0.0, "optB88-vdW": 0.0, "RPBE": 0.0}, {"member": "SiH2Cl2", "note": "Any metal from the precursor by itself grows at this compound face's rates, though it would soon cover the face, so such growth may be false. The precursor's carbon has no sink in the model's main runs, so any that stays shuts the face, and limits the growth by assumption. A lack of deposition by the precursor alone, or a window's upper end, is therefore no sign that it's stable. In the other limit, if its carbon can also become graphite with no barrier, which may be too easy, the precursor alone first goes on depositing at 250 °C in rev-vdW-DF2. Only bare C atoms and chains become graphite, so any other fragments can jam the face, and delay that by over 100 K. Growth counts as self-limited at 300 °C in optB88-vdW, though it's unlimited at a lower temperature. Only thresholds tell the two apart, so it may still rise in step with the dose. At 225 °C in RPBE, where no growth is given, Ni starts to deposit within 200 more cycles, though perhaps not as the pure film. A functional was run so long at one temperature at most, so growth may start late at others too. Near or below the simulated amounts of Ni*, CH2CHCH2* and Cl*, DFT's layers rebuild the face or react, so their saturation is unsure, and a real face may go on reacting.", "rev-vdW-DF2": 0.0, "r²SCAN+rVV10": 0.0, "optB88-vdW": 0.0, "RPBE": 0.0}, {"member": "SiH2I2", "note": "Any metal from the precursor by itself grows at this compound face's rates, though it would soon cover the face, so such growth may be false. The precursor's carbon has no sink in the model's main runs, so any that stays shuts the face, and limits the growth by assumption. A lack of deposition by the precursor alone, or a window's upper end, is therefore no sign that it's stable. In the other limit, if its carbon can also become graphite with no barrier, which may be too easy, the precursor alone first goes on depositing at 250 °C in rev-vdW-DF2. Only bare C atoms and chains become graphite, so any other fragments can jam the face, and delay that by over 100 K. Growth counts as self-limited at 300 °C in optB88-vdW, though it's unlimited at a lower temperature. Only thresholds tell the two apart, so it may still rise in step with the dose. At 225 °C in RPBE, where no growth is given, Ni starts to deposit within 200 more cycles, though perhaps not as the pure film. A functional was run so long at one temperature at most, so growth may start late at others too. Near or below the simulated amounts of Ni* and CH2CHCH2*, DFT's layers rebuild the face or react, so their saturation is unsure, and a real face may go on reacting.", "rev-vdW-DF2": 0.0, "r²SCAN+rVV10": 0.0, "optB88-vdW": 0.0, "RPBE": 0.0}, {"member": "SiH3CH3", "note": "Any metal from the precursor by itself grows at this compound face's rates, though it would soon cover the face, so such growth may be false. The precursor's carbon has no sink in the model's main runs, so any that stays shuts the face, and limits the growth by assumption. A lack of deposition by the precursor alone, or a window's upper end, is therefore no sign that it's stable. In the other limit, if its carbon can also become graphite with no barrier, which may be too easy, the precursor alone first goes on depositing at 250 °C in rev-vdW-DF2. Only bare C atoms and chains become graphite, so any other fragments can jam the face, and delay that by over 100 K. At 225 °C in RPBE, where no growth is given, Ni starts to deposit within 200 more cycles, though perhaps not as the pure film. A functional was run so long at one temperature at most, so growth may start late at others too. Near or below the simulated amounts of Ni*, CH2CHCH2* and CH3*, DFT's layers rebuild the face or react, so their saturation is unsure, and a real face may go on reacting.", "rev-vdW-DF2": 0.0, "r²SCAN+rVV10": 0.0, "optB88-vdW": 0.0, "RPBE": 0.0}, {"member": "SiH3Cl", "note": "Any metal from the precursor by itself grows at this compound face's rates, though it would soon cover the face, so such growth may be false. The precursor's carbon has no sink in the model's main runs, so any that stays shuts the face, and limits the growth by assumption. A lack of deposition by the precursor alone, or a window's upper end, is therefore no sign that it's stable. In the other limit, if its carbon can also become graphite with no barrier, which may be too easy, the precursor alone first goes on depositing at 250 °C in rev-vdW-DF2. Only bare C atoms and chains become graphite, so any other fragments can jam the face, and delay that by over 100 K. At 225 °C in RPBE, where no growth is given, Ni starts to deposit within 200 more cycles, though perhaps not as the pure film. A functional was run so long at one temperature at most, so growth may start late at others too. Near or below the simulated amounts of Ni*, CH2CHCH2* and Cl*, DFT's layers rebuild the face or react, so their saturation is unsure, and a real face may go on reacting.", "rev-vdW-DF2": 0.0, "r²SCAN+rVV10": 0.0, "optB88-vdW": 0.0, "RPBE": 0.0}, {"member": "SiH3N(CH3)2", "note": "With shared crowding, 75 K. Any metal from the precursor by itself grows at this compound face's rates, though it would soon cover the face, so such growth may be false. The precursor's carbon has no sink in the model's main runs, so any that stays shuts the face, and limits the growth by assumption. A lack of deposition by the precursor alone, or a window's upper end, is therefore no sign that it's stable. In the other limit, if its carbon can also become graphite with no barrier, which may be too easy, the precursor alone first goes on depositing at 250 °C in rev-vdW-DF2. Only bare C atoms and chains become graphite, so any other fragments can jam the face, and delay that by over 100 K. At 225 °C in RPBE, where no growth is given, Ni starts to deposit within 200 more cycles, though perhaps not as the pure film. A functional was run so long at one temperature at most, so growth may start late at others too. At 200 °C in r²SCAN+rVV10 the cycles don't settle, but swing, and their mean is given. Such swings need the model's uniform layer, and may not be real. In rev-vdW-DF2 at 100 and 150 to 350 °C a dose converts or removes nearly all of the main solid in the one layer within reach, so with a deeper reach it might go on. Near or below the simulated amounts of Ni*, DFT's layers rebuild the face or react, so their saturation is unsure, and a real face may go on reacting.", "rev-vdW-DF2": 50.0, "r²SCAN+rVV10": 25.0, "optB88-vdW": 25.0, "RPBE": 0.0}, {"member": "SiH4", "note": "Any metal from the precursor by itself grows at this compound face's rates, though it would soon cover the face, so such growth may be false. The precursor's carbon has no sink in the model's main runs, so any that stays shuts the face, and limits the growth by assumption. A lack of deposition by the precursor alone, or a window's upper end, is therefore no sign that it's stable. In the other limit, if its carbon can also become graphite with no barrier, which may be too easy, the precursor alone first goes on depositing at 250 °C in rev-vdW-DF2. Only bare C atoms and chains become graphite, so any other fragments can jam the face, and delay that by over 100 K. At 225 °C in RPBE, where no growth is given, Ni starts to deposit within 200 more cycles, though perhaps not as the pure film. A functional was run so long at one temperature at most, so growth may start late at others too. Near or below the simulated amounts of Ni* and CH2CHCH2*, DFT's layers rebuild the face or react, so their saturation is unsure, and a real face may go on reacting.", "rev-vdW-DF2": 0.0, "r²SCAN+rVV10": 0.0, "optB88-vdW": 0.0, "RPBE": 0.0}, {"member": "SiH4 and then H2", "note": "Any metal from the precursor by itself grows at this compound face's rates, though it would soon cover the face, so such growth may be false. The precursor's carbon has no sink in the model's main runs, so any that stays shuts the face, and limits the growth by assumption. A lack of deposition by the precursor alone, or a window's upper end, is therefore no sign that it's stable. In the other limit, if its carbon can also become graphite with no barrier, which may be too easy, the precursor alone first goes on depositing at 250 °C in rev-vdW-DF2. Only bare C atoms and chains become graphite, so any other fragments can jam the face, and delay that by over 100 K. At 225 °C in RPBE, where no growth is given, Ni starts to deposit within 200 more cycles, though perhaps not as the pure film. A functional was run so long at one temperature at most, so growth may start late at others too. Near or below the simulated amounts of Ni* and CH2CHCH2*, DFT's layers rebuild the face or react, so their saturation is unsure, and a real face may go on reacting.", "rev-vdW-DF2": 0.0, "r²SCAN+rVV10": 0.0, "optB88-vdW": 0.0, "RPBE": 0.0}, {"member": "SiHCl3 and then H2", "note": "Any metal from the precursor by itself grows at this compound face's rates, though it would soon cover the face, so such growth may be false. The precursor's carbon has no sink in the model's main runs, so any that stays shuts the face, and limits the growth by assumption. A lack of deposition by the precursor alone, or a window's upper end, is therefore no sign that it's stable. In the other limit, if its carbon can also become graphite with no barrier, which may be too easy, the precursor alone first goes on depositing at 250 °C in rev-vdW-DF2. Only bare C atoms and chains become graphite, so any other fragments can jam the face, and delay that by over 100 K. At 225 °C in RPBE, where no growth is given, Ni starts to deposit within 200 more cycles, though perhaps not as the pure film. A functional was run so long at one temperature at most, so growth may start late at others too. Near or below the simulated amounts of Ni*, CH2CHCH2* and Cl*, DFT's layers rebuild the face or react, so their saturation is unsure, and a real face may go on reacting.", "rev-vdW-DF2": 0.0, "r²SCAN+rVV10": 0.0, "optB88-vdW": 0.0, "RPBE": 0.0}], "agreement": {"margin": 25.0, "all methods but RPBE": {"on_each_member's_sign": {"agree": 0, "disagree": 0, "too_close_to_tell": 12}, "on_each_pair's_order": {"agree": 0, "disagree": 0, "too_close_to_tell": 66}}, "all methods": {"on_each_member's_sign": {"agree": 0, "disagree": 0, "too_close_to_tell": 12}, "on_each_pair's_order": {"agree": 0, "disagree": 0, "too_close_to_tell": 66}}, "r²SCAN+rVV10 against rev-vdW-DF2": {"on_each_member's_sign": {"agree": 2, "disagree": 0, "too_close_to_tell": 10}, "on_each_pair's_order": {"agree": 18, "disagree": 0, "too_close_to_tell": 48}, "mean_difference": -2.08, "mean_absolute_difference_as_percent_of_the_mean_size": null, "mean_absolute_difference_in_changes_between_members_as_percent_of_their_mean_size": null}, "optB88-vdW against rev-vdW-DF2": {"on_each_member's_sign": {"agree": 0, "disagree": 0, "too_close_to_tell": 12}, "on_each_pair's_order": {"agree": 0, "disagree": 0, "too_close_to_tell": 66}, "mean_difference": -8.33, "mean_absolute_difference_as_percent_of_the_mean_size": null, "mean_absolute_difference_in_changes_between_members_as_percent_of_their_mean_size": null}, "RPBE against rev-vdW-DF2": {"on_each_member's_sign": {"agree": 0, "disagree": 0, "too_close_to_tell": 12}, "on_each_pair's_order": {"agree": 0, "disagree": 0, "too_close_to_tell": 66}, "mean_difference": -12.5, "mean_absolute_difference_as_percent_of_the_mean_size": null, "mean_absolute_difference_in_changes_between_members_as_percent_of_their_mean_size": null}}}]}